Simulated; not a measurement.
{"formula": "BaIn2Si3O10", "space_group": "P2_1/m", "property": "Bader charges", "method": {"name": "r²SCAN, with Bader's analysis of the density", "program": "our DFT code", "known_error": "In our tests on over 100 crystals, our DFT code's and VASP's mean charges of an element differed by 0.01 e in the median, and by about 0.3 e at most, in perchlorates, where our DFT code's match a calculation with all the electrons."}, "notes": ["Sites are numbered by element in the order of the structure's list, and are given only where an element's atoms differ by 0.05 e or more.", "A Bader charge is not an oxidation state: in a salt it's usually smaller, and in an alloy it also counts how the atoms share the space.", "Our own script averages the atoms' charges, and gives any maximum of the density on a bond between two like atoms of a non-metal or metalloid to those atoms.", "The remaining notes are on the crystal's structure and ground state.", "The gap in r²SCAN is typically 20 to 30% too narrow, by our tests."], "values": {"mean_charges_e": {"Ba": 1.67, "In": 2.06, "Si": 3.32, "O": -1.57}, "charges_of_unlike_sites_e": {"O1": -1.54, "O2": -1.54, "O3": -1.51, "O4": -1.56, "O5": -1.56, "O6": -1.7}, "mean_basin_volumes_Å3": {"Ba": 24.1, "In": 12.0, "Si": 2.8, "O": 14.8}}, "structure": {"cell": {"a": 5.34, "b": 11.995, "c": 6.651, "beta": 106.5}, "sites": [["Ba", "2e", 0.2442, 0.25, 0.4781], ["In", "4f", 0.1569, 0.6, 0.1785], ["Si", "2e", 0.423, 0.25, 0.0115], ["Si", "4f", 0.3005, 0.5569, 0.709], ["O", "2e", 0.122, 0.25, 0.8686], ["O", "2e", 0.6387, 0.25, 0.8828], ["O", "4f", 0.0952, 0.5475, 0.8535], ["O", "4f", 0.1493, 0.6177, 0.4921], ["O", "4f", 0.4399, 0.0592, 0.6918], ["O", "4f", 0.4612, 0.1419, 0.1651]], "relaxed_in": "r²SCAN", "starting_structure": "a guess, made by putting other elements into another crystal's structure, and relaxing or resizing it with learned potentials"}, "ground_state": {"method": "r²SCAN", "program": "our DFT code", "energy_above_hull_meV_per_atom": 0, "magnetic_order": "none"}, "run_times": {"this_property": ["Our DFT code, r²SCAN single point with Bader charges (32 atoms, 96 k-points): 26 s on 16 vCPUs (AMD EPYC)."]}}